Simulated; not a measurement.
{"material": "I4/mmm Ba₃In₂O₆(001) on Fm-3m Rb₂Te(110)", "family": "junctions of semiconductors and insulators", "design": {"substrate": "Rb2Te", "film": "Ba3In2O6", "fit": 1}, "method": "One abrupt interface between two stoichiometric slabs in vacuum, at 0 K, with the film strained to the substrate. Indices are on the axes of each space group's standard setting. Each crystal was relaxed beforehand in r²SCAN+rVV10 in VASP. The learned potential PET-MAD ranked its faces and endings, and with D3 chose the arrangement, and but for magnetic metals and some other magnets set the film's thinning and inner displacements and each slab's far face, which DFT holds as they are. r²SCAN+rVV10 in our DFT code (PAW, 480 eV, dipole correction) relaxed up to 6 Å on each side of the interface, and the same atoms of each slab alone, for up to three pairs of endings. The values are those of the pair with the highest work of separation less the cost of its two cuts, which is the potential's less what the bare slabs gain in DFT. Band edges are those of the unstrained bulk crystals in HSE06, plus any spin–orbit shift from r²SCAN in VASP, lined up by the atoms' potentials in each slab's middle, and followed to the interface along any field there.", "check_against_measurements": {"summary": "The valence offsets were compared with published measurements on 103 pairs, whatever face was measured, and the conduction offsets on 40, many of them derived from measured gaps. They were 0.91 and 0.93 eV off (root mean square). Half of the valence offsets were within 0.38 eV, but 19 missed by over 1 eV, and the worst by 3.9 eV. Sorted afterwards, those with a face that is said to be made neutral by a partly filled plane, or with a warning of a field, did no better than predicting no change, and those with a gap of over 6 eV were about 1.2 eV off. The work and the dipole are unchecked. About a fifth of the library was added after this comparison: most of its magnets, ordered alloys and semimetals, every crystal of over 24 atoms, and those with Pr, Nd or a noble gas.", "properties": {"valence offset": {"bar": "missed, with a mean error in a change of 0.92 eV, against a bar of 0.35 and 1.76 for predicting no change", "least_change_taken_as_resolved": "0.95 eV"}, "conduction offset": {"bar": "missed, with a mean error in a change of 0.70 eV, against a bar of 0.35 and 1.42 for predicting no change", "least_change_taken_as_resolved": "0.95 eV"}}}, "known_limit": "Our DFT code often warns that a k-mesh, which is shifted off Γ, lacks the crystal's symmetry. For 107 bulk crystals with that warning, the HSE06 gaps were within 0.1 eV of VASP's. Its effect on the slabs is untested.", "warnings": ["Nothing tests how far the two crystals would react in time, or whether this interface could be grown. Other faces, endings or oxygen contents can give very different values."], "substrate": {"formula": "Rb2Te", "space_group": "Fm-3m", "lattice_lengths_A": [8.488, 8.488, 8.488], "face": "(110)", "cells_in_the_ending": 1, "outer_planes_before_relaxing": "Rb₂Te, Rb₂Te at 3.0 Å", "on_the_relaxed_bare_face": "each element's outermost atom lies at a depth of 0.0 Å for Rb and 0.1 Å for Te", "hse06_gap_eV": 2.52, "r2scan_rvv10_gap_without_spin_orbit_coupling_eV": 2.21, "spin_orbit_coupling_included": true, "bare_ionisation_energy_eV": 4.18, "bare_electron_affinity_eV": 1.66}, "film": {"formula": "Ba3In2O6", "space_group": "I4/mmm", "lattice_lengths_A": [4.193, 4.193, 21.545], "face": "(001)", "cells_in_the_ending": 1, "outer_planes_before_relaxing": "O, Ba at 0.3 Å, In at 2.1 Å, O₂ at 2.5 Å", "on_the_relaxed_bare_face": "each element's outermost atom lies at a depth of 0.0 Å for O, 0.3 Å for Ba and 2.1 Å for In", "note": "The lattice lengths are the unstrained crystal's, and the bare levels the strained film's.", "hse06_gap_eV": 2.12, "r2scan_rvv10_gap_without_spin_orbit_coupling_eV": 1.33, "spin_orbit_coupling_included": true, "bare_ionisation_energy_eV": 4.78, "bare_electron_affinity_eV": 2.66}, "fit": "6 cells of Ba₃In₂O₆(001) on 2 of Rb₂Te(110), with [010] along [001], in 101.9 Å² and 234 atoms; the film is strained by +1.2% and −4.6% in the plane and +1.7% along its normal", "values": {"valence_offset_eV": -1.19, "conduction_offset_eV": -1.6, "work_of_separation_J_per_m2": 0.42, "shortest_distance_across_A": 2.85, "interface_dipole_eV": -0.6, "alignment": "staggered (type II), with the lower conduction edge in Ba₃In₂O₆ and the higher valence edge in Rb₂Te"}, "standard_errors": {}, "definitions": {"valence_offset_eV": "The film's valence edge less the substrate's.", "conduction_offset_eV": "The film's conduction edge less the substrate's.", "work_of_separation_J_per_m2": "The energy to part the interface into two relaxed slabs, with the film still strained.", "shortest_distance_across_A": "The shortest distance between an atom of the substrate and one of the film.", "interface_dipole_eV": "How far joining raises the film's levels against the substrate's, from where a common vacuum level puts them."}, "search": ["the learned potential PET-MAD, with D3's dispersion, relaxed 32 placings, and has a work of separation of 0.43 J/m² for this one", "Rb₂Te ends, before relaxing and in one cell of its face, in Rb₂Te, Rb₂Te at 3.0 Å", "Ba₃In₂O₆ ends, before relaxing and in one cell of its face, in O, Ba at 0.3 Å, In at 2.1 Å, O₂ at 2.5 Å"], "other_endings": [], "bonding": "shortest distance across 2.85 Å (O–Rb, the film's atom first); contacts within 1.17 times their covalent radii and 0.7 Å of both atoms' shortest: O–Rb 3.9 per nm² at 2.85–2.86 Å, Ba–Te 2.9 per nm² at 3.44–3.73 Å", "structure": {"cell_A": [[0.0, 8.488, 0.0], [-12.005, 0.0, 0.0], [0.0, 0.0, 64.0]], "symbols": "Rb Rb Te Rb Rb Te Rb Rb Te Rb Rb Te Rb Rb Te Rb Rb Te Rb Rb Te Rb Rb Te Rb Rb Te Rb Rb Te Rb Rb Te Rb Rb Te O Ba In O O Ba O O In Ba O O Ba In O O Ba O O In Ba O O Ba In O O Ba O O In Ba O O Ba In O O Ba O O In Ba O O Ba In O O Ba O O In Ba O O Ba In O O Ba O O In Ba O O Ba In O O Ba O O In Ba O O Ba In O O Ba O O In Ba O O Ba In O O Ba O O In Ba O O Ba In O O Ba O O In Ba O O Ba In O O Ba O O In Ba O O Ba In O O Ba O O In Ba O O Ba In O O Ba O O In Ba O O Ba In O O Ba O O In Ba O O Ba In O O Ba O O In Ba O O Ba In O O Ba O O In Ba O O Ba In O O Ba O O In Ba O O Ba In O O Ba O O In Ba O", "substrate_atoms": 36, "positions_from_the_learned_potential_A": [[-6.01, 6.22, 7.78], [-6.01, 2.26, 7.78], [-3.01, 4.24, 7.91], [-3.0, 2.11, 10.8], [-3.0, 6.38, 10.8], [-6.01, 8.49, 10.68], [-6.0, 6.37, 13.75], [-6.0, 2.12, 13.75], [-3.0, 4.24, 13.75], [-3.0, 2.12, 16.76], [-3.0, 6.37, 16.76], [-6.0, 0.0, 16.76], [-6.0, 6.27, 19.6], [-6.01, 2.2, 19.61], [-3.0, 4.24, 19.78], [-3.16, 2.04, 22.79], [-3.16, 6.42, 22.79], [-6.02, 8.48, 22.31], [-0.01, 6.22, 7.78], [-0.0, 2.26, 7.78], [-9.01, 4.24, 7.91], [-9.01, 2.11, 10.8], [-9.01, 6.38, 10.8], [-0.01, 8.49, 10.68], [0.0, 6.37, 13.75], [-12.0, 2.12, 13.75], [-9.0, 4.24, 13.75], [-9.0, 2.12, 16.76], [-9.0, 6.37, 16.76], [0.0, 0.0, 16.76], [-0.0, 6.35, 19.8], [-0.01, 2.13, 19.81], [-9.02, 4.24, 19.78], [-8.87, 2.05, 22.78], [-8.87, 6.41, 22.79], [-0.01, 8.48, 22.68], [-4.04, 6.36, 56.22], [-6.03, 4.24, 55.93], [-4.03, 6.36, 54.15], [-6.03, 6.36, 53.56], [-4.03, 4.24, 53.88], [-6.03, 4.24, 51.88], [-6.03, 6.36, 50.16], [-4.03, 4.24, 49.94], [-4.03, 6.36, 49.62], [-6.03, 4.24, 47.85], [-4.03, 6.36, 47.53], [-6.04, 4.24, 45.27], [-4.03, 6.36, 44.95], [-2.03, 8.48, 43.18], [-4.03, 4.24, 42.63], [-6.03, 6.36, 42.86], [-4.03, 6.36, 40.92], [-4.03, 4.24, 39.21], [-6.03, 6.36, 38.98], [-6.03, 4.24, 38.66], [-4.03, 6.36, 36.89], [-2.03, 8.48, 36.57], [-4.03, 6.36, 34.31], [-6.03, 4.24, 33.99], [-4.03, 6.36, 32.22], [-6.03, 6.36, 31.68], [-4.03, 4.24, 31.9], [-6.03, 4.24, 29.93], [-6.03, 6.36, 28.19], [-4.05, 4.24, 27.92], [-4.03, 6.37, 27.61], [-1.87, 8.48, 25.93], [-3.94, 6.3, 25.52], [-0.04, 6.36, 56.22], [-2.03, 4.24, 55.93], [-0.03, 6.36, 54.15], [-2.03, 6.36, 53.56], [-0.03, 4.24, 53.88], [-2.03, 4.24, 51.88], [-2.03, 6.36, 50.16], [-0.03, 4.24, 49.94], [-0.03, 6.36, 49.62], [-2.03, 4.24, 47.85], [-0.03, 6.36, 47.53], [-2.03, 4.24, 45.27], [-0.03, 6.36, 44.95], [-10.04, 8.48, 43.18], [-0.03, 4.24, 42.63], [-2.03, 6.36, 42.86], [-0.03, 6.36, 40.92], [-0.03, 4.24, 39.21], [-2.03, 6.36, 38.98], [-2.03, 4.24, 38.66], [-0.03, 6.36, 36.89], [-10.04, 8.48, 36.57], [-0.03, 6.36, 34.31], [-2.03, 4.24, 33.99], [-0.03, 6.36, 32.22], [-2.03, 6.36, 31.68], [-0.03, 4.24, 31.9], [-2.07, 4.24, 30.01], [-2.06, 6.35, 28.31], [-0.03, 4.24, 28.19], [-0.03, 6.35, 27.85], [-10.21, 8.49, 25.92], [-0.03, 6.25, 25.79], [-8.04, 6.36, 56.22], [-10.03, 4.24, 55.93], [-8.03, 6.36, 54.15], [-10.04, 6.36, 53.56], [-8.04, 4.24, 53.88], [-10.04, 4.24, 51.88], [-10.04, 6.36, 50.16], [-8.03, 4.24, 49.94], [-8.04, 6.36, 49.62], [-10.04, 4.24, 47.85], [-8.04, 6.36, 47.53], [-10.04, 4.24, 45.27], [-8.03, 6.36, 44.95], [-6.03, 8.48, 43.18], [-8.04, 4.24, 42.63], [-10.03, 6.36, 42.86], [-8.03, 6.36, 40.92], [-8.04, 4.24, 39.21], [-10.03, 6.36, 38.98], [-10.04, 4.24, 38.66], [-8.03, 6.36, 36.89], [-6.03, 8.48, 36.57], [-8.04, 6.36, 34.31], [-10.04, 4.24, 33.99], [-8.04, 6.36, 32.22], [-10.04, 6.36, 31.68], [-8.03, 4.24, 31.9], [-9.99, 4.24, 30.0], [-10.0, 6.36, 28.3], [-8.02, 4.24, 27.94], [-8.04, 6.37, 27.6], [-6.02, 8.47, 25.76], [-8.1, 6.25, 25.52], [-4.04, 2.12, 56.22], [-6.03, 8.48, 55.93], [-4.03, 2.12, 54.15], [-6.03, 2.12, 53.56], [-4.03, 8.48, 53.88], [-6.03, 8.48, 51.88], [-6.03, 2.12, 50.16], [-4.03, 8.48, 49.94], [-4.03, 2.12, 49.62], [-6.03, 8.48, 47.85], [-4.03, 2.12, 47.53], [-6.04, 8.48, 45.27], [-4.03, 2.12, 44.95], [-2.03, 4.24, 43.18], [-4.03, 8.49, 42.63], [-6.03, 2.12, 42.86], [-4.03, 2.12, 40.92], [-4.03, 8.49, 39.21], [-6.03, 2.12, 38.98], [-6.03, 8.48, 38.66], [-4.03, 2.12, 36.89], [-2.03, 4.24, 36.57], [-4.03, 2.12, 34.31], [-6.03, 8.48, 33.99], [-4.03, 2.12, 32.22], [-6.03, 2.12, 31.68], [-4.03, 8.48, 31.9], [-6.03, 8.48, 29.91], [-6.03, 2.12, 28.19], [-4.03, 8.48, 27.86], [-4.02, 2.11, 27.61], [-1.94, 4.24, 26.08], [-3.94, 2.19, 25.52], [-0.04, 2.12, 56.22], [-2.03, 8.48, 55.93], [-0.03, 2.12, 54.15], [-2.03, 2.12, 53.56], [-0.03, 8.48, 53.88], [-2.03, 8.48, 51.88], [-2.03, 2.12, 50.16], [-0.03, 8.48, 49.94], [-0.03, 2.12, 49.62], [-2.03, 8.48, 47.85], [-0.03, 2.12, 47.53], [-2.03, 8.48, 45.27], [-0.03, 2.12, 44.95], [-10.04, 4.24, 43.18], [-0.03, 8.49, 42.63], [-2.03, 2.12, 42.86], [-0.03, 2.12, 40.92], [-0.03, 8.49, 39.21], [-2.03, 2.12, 38.98], [-2.03, 8.48, 38.66], [-0.03, 2.12, 36.89], [-10.04, 4.24, 36.57], [-0.03, 2.12, 34.31], [-2.03, 8.48, 33.99], [-0.03, 2.12, 32.22], [-2.03, 2.12, 31.68], [-0.03, 8.48, 31.9], [-2.07, 8.48, 29.98], [-2.06, 2.12, 28.31], [-0.03, 8.48, 28.01], [-0.03, 2.13, 27.85], [-10.12, 4.24, 26.08], [-0.03, 2.23, 25.79], [-8.04, 2.12, 56.22], [-10.03, 8.48, 55.93], [-8.03, 2.12, 54.15], [-10.04, 2.12, 53.56], [-8.04, 8.48, 53.88], [-10.04, 8.48, 51.88], [-10.04, 2.12, 50.16], [-8.03, 8.48, 49.94], [-8.04, 2.12, 49.62], [-10.04, 8.48, 47.85], [-8.04, 2.12, 47.53], [-10.04, 8.48, 45.27], [-8.03, 2.12, 44.95], [-6.03, 4.24, 43.18], [-8.04, 8.49, 42.63], [-10.03, 2.12, 42.86], [-8.03, 2.12, 40.92], [-8.04, 8.49, 39.21], [-10.03, 2.12, 38.98], [-10.04, 8.48, 38.66], [-8.03, 2.12, 36.89], [-6.03, 4.24, 36.57], [-8.04, 2.12, 34.31], [-10.04, 8.48, 33.99], [-8.04, 2.12, 32.22], [-10.04, 2.12, 31.68], [-8.03, 8.48, 31.9], [-10.0, 8.48, 29.98], [-10.0, 2.12, 28.3], [-8.03, 8.48, 27.81], [-8.04, 2.11, 27.6], [-6.04, 4.23, 25.92], [-8.11, 2.24, 25.52]], "relaxed_positions_A": [[-6.01, 6.22, 7.78], [-6.01, 2.26, 7.78], [-3.01, 4.24, 7.91], [-3.0, 2.11, 10.8], [-3.0, 6.38, 10.8], [-6.01, 8.49, 10.68], [-6.0, 6.37, 13.75], [-6.0, 2.12, 13.75], [-3.0, 4.24, 13.75], [-3.0, 2.12, 16.76], [-3.0, 6.37, 16.76], [-6.0, 0.0, 16.76], [-6.01, 6.28, 19.59], [-6.01, 2.2, 19.6], [-3.0, 4.24, 19.81], [-3.15, 2.06, 22.79], [-3.15, 6.42, 22.8], [-6.02, 8.48, 22.33], [-0.01, 6.22, 7.78], [-0.0, 2.26, 7.78], [-9.01, 4.24, 7.91], [-9.01, 2.11, 10.8], [-9.01, 6.38, 10.8], [-0.01, 8.49, 10.68], [0.0, 6.37, 13.75], [-12.0, 2.12, 13.75], [-9.0, 4.24, 13.75], [-9.0, 2.12, 16.76], [-9.0, 6.37, 16.76], [0.0, 0.0, 16.76], [-0.01, 6.36, 19.78], [-0.01, 2.12, 19.78], [-9.02, 4.24, 19.81], [-8.88, 2.06, 22.79], [-8.88, 6.42, 22.79], [-0.01, 8.48, 22.7], [-4.03, 6.36, 56.22], [-6.03, 4.24, 55.93], [-4.03, 6.36, 54.15], [-6.03, 6.36, 53.55], [-4.03, 4.24, 53.87], [-6.03, 4.24, 51.88], [-6.03, 6.36, 50.16], [-4.03, 4.24, 49.93], [-4.03, 6.36, 49.62], [-6.03, 4.24, 47.85], [-4.03, 6.36, 47.52], [-6.03, 4.24, 45.27], [-4.03, 6.36, 44.94], [-2.03, 8.48, 43.17], [-4.03, 4.24, 42.63], [-6.03, 6.36, 42.85], [-4.03, 6.36, 40.92], [-4.03, 4.24, 39.2], [-6.03, 6.36, 38.98], [-6.03, 4.24, 38.66], [-4.03, 6.36, 36.89], [-2.03, 8.48, 36.56], [-4.03, 6.36, 34.31], [-6.03, 4.24, 33.99], [-4.03, 6.36, 32.21], [-6.03, 6.36, 31.67], [-4.03, 4.24, 31.9], [-6.03, 4.24, 29.93], [-6.03, 6.36, 28.21], [-4.05, 4.24, 27.92], [-4.02, 6.37, 27.62], [-1.88, 8.48, 25.92], [-3.93, 6.3, 25.54], [-0.03, 6.36, 56.22], [-2.03, 4.24, 55.93], [-0.03, 6.36, 54.15], [-2.03, 6.36, 53.55], [-0.03, 4.24, 53.87], [-2.03, 4.24, 51.88], [-2.03, 6.36, 50.16], [-0.03, 4.24, 49.93], [-0.03, 6.36, 49.62], [-2.03, 4.24, 47.85], [-0.03, 6.36, 47.52], [-2.03, 4.24, 45.27], [-0.03, 6.36, 44.94], [-10.03, 8.48, 43.17], [-0.03, 4.24, 42.63], [-2.03, 6.36, 42.85], [-0.03, 6.36, 40.92], [-0.03, 4.24, 39.2], [-2.03, 6.36, 38.98], [-2.03, 4.24, 38.66], [-0.03, 6.36, 36.89], [-10.03, 8.48, 36.56], [-0.03, 6.36, 34.31], [-2.03, 4.24, 33.99], [-0.03, 6.36, 32.21], [-2.03, 6.36, 31.67], [-0.03, 4.24, 31.9], [-2.07, 4.24, 30.0], [-2.06, 6.36, 28.33], [-0.03, 4.24, 28.19], [-0.03, 6.35, 27.86], [-10.18, 8.48, 25.92], [-0.03, 6.25, 25.81], [-8.04, 6.36, 56.22], [-10.03, 4.24, 55.93], [-8.03, 6.36, 54.15], [-10.03, 6.36, 53.55], [-8.03, 4.24, 53.87], [-10.03, 4.24, 51.88], [-10.03, 6.36, 50.16], [-8.03, 4.24, 49.93], [-8.03, 6.36, 49.62], [-10.03, 4.24, 47.85], [-8.03, 6.36, 47.52], [-10.03, 4.24, 45.27], [-8.03, 6.36, 44.94], [-6.03, 8.48, 43.17], [-8.03, 4.24, 42.63], [-10.03, 6.36, 42.85], [-8.03, 6.36, 40.92], [-8.03, 4.24, 39.2], [-10.03, 6.36, 38.98], [-10.03, 4.24, 38.66], [-8.03, 6.36, 36.89], [-6.03, 8.48, 36.56], [-8.03, 6.36, 34.31], [-10.03, 4.24, 33.99], [-8.03, 6.36, 32.21], [-10.03, 6.36, 31.67], [-8.03, 4.24, 31.9], [-9.99, 4.24, 30.0], [-10.0, 6.36, 28.33], [-8.01, 4.24, 27.93], [-8.04, 6.37, 27.62], [-6.02, 8.48, 25.77], [-8.12, 6.27, 25.54], [-4.03, 2.12, 56.22], [-6.03, 8.48, 55.93], [-4.03, 2.12, 54.15], [-6.03, 2.12, 53.55], [-4.03, 8.48, 53.87], [-6.03, 8.48, 51.88], [-6.03, 2.12, 50.16], [-4.03, 8.48, 49.93], [-4.03, 2.12, 49.62], [-6.03, 8.48, 47.85], [-4.03, 2.12, 47.52], [-6.03, 8.48, 45.27], [-4.03, 2.12, 44.94], [-2.03, 4.24, 43.17], [-4.03, 8.48, 42.63], [-6.03, 2.12, 42.85], [-4.03, 2.12, 40.92], [-4.03, 8.48, 39.2], [-6.03, 2.12, 38.98], [-6.03, 8.48, 38.66], [-4.03, 2.12, 36.89], [-2.03, 4.24, 36.56], [-4.03, 2.12, 34.31], [-6.03, 8.48, 33.99], [-4.03, 2.12, 32.21], [-6.03, 2.12, 31.67], [-4.03, 8.48, 31.9], [-6.03, 8.48, 29.91], [-6.03, 2.12, 28.21], [-4.03, 8.48, 27.87], [-4.02, 2.11, 27.62], [-1.94, 4.24, 26.07], [-3.92, 2.18, 25.54], [-0.03, 2.12, 56.22], [-2.03, 8.48, 55.93], [-0.03, 2.12, 54.15], [-2.03, 2.12, 53.55], [-0.03, 8.48, 53.87], [-2.03, 8.48, 51.88], [-2.03, 2.12, 50.16], [-0.03, 8.48, 49.93], [-0.03, 2.12, 49.62], [-2.03, 8.48, 47.85], [-0.03, 2.12, 47.52], [-2.03, 8.48, 45.27], [-0.03, 2.12, 44.94], [-10.03, 4.24, 43.17], [-0.03, 8.48, 42.63], [-2.03, 2.12, 42.85], [-0.03, 2.12, 40.92], [-0.03, 8.48, 39.2], [-2.03, 2.12, 38.98], [-2.03, 8.48, 38.66], [-0.03, 2.12, 36.89], [-10.03, 4.24, 36.56], [-0.03, 2.12, 34.31], [-2.03, 8.48, 33.99], [-0.03, 2.12, 32.21], [-2.03, 2.12, 31.67], [-0.03, 8.48, 31.9], [-2.06, 8.48, 29.98], [-2.06, 2.12, 28.33], [-0.03, 8.48, 28.03], [-0.03, 2.13, 27.86], [-10.12, 4.24, 26.06], [-0.02, 2.23, 25.81], [-8.04, 2.12, 56.22], [-10.03, 8.48, 55.93], [-8.03, 2.12, 54.15], [-10.03, 2.12, 53.55], [-8.03, 8.48, 53.87], [-10.03, 8.48, 51.88], [-10.03, 2.12, 50.16], [-8.03, 8.48, 49.93], [-8.03, 2.12, 49.62], [-10.03, 8.48, 47.85], [-8.03, 2.12, 47.52], [-10.03, 8.48, 45.27], [-8.03, 2.12, 44.94], [-6.03, 4.24, 43.17], [-8.03, 8.48, 42.63], [-10.03, 2.12, 42.85], [-8.03, 2.12, 40.92], [-8.03, 8.48, 39.2], [-10.03, 2.12, 38.98], [-10.03, 8.48, 38.66], [-8.03, 2.12, 36.89], [-6.03, 4.24, 36.56], [-8.03, 2.12, 34.31], [-10.03, 8.48, 33.99], [-8.03, 2.12, 32.21], [-10.03, 2.12, 31.67], [-8.03, 8.48, 31.9], [-10.0, 8.48, 29.98], [-10.0, 2.12, 28.33], [-8.03, 8.48, 27.85], [-8.04, 2.11, 27.62], [-6.04, 4.24, 25.91], [-8.12, 2.21, 25.54]], "largest_force_eV_per_A": 0.058}, "run_times": ["structure search with the learned potential PET-MAD and D3 (234 atoms): 629 s on 16 vCPUs (AMD EPYC).", "r²SCAN+rVV10 potentials and edges of a bulk crystal in our DFT code, 2 runs (3 to 11 atoms): 4 to 12 s each on 16 vCPUs (AMD EPYC).", "HSE06 band edges of a bulk crystal in our DFT code, 2 runs (3 to 11 atoms): 5 to 8 s each on 16 vCPUs (AMD EPYC).", "r²SCAN+rVV10 relaxation of a slab in our DFT code, 3 runs (36 to 234 atoms): 43 to 1,359 s each on 16 vCPUs (Intel Xeon).", "r²SCAN+rVV10 single point of a slab in our DFT code (234 atoms): 364 s on 60 vCPUs (Intel Xeon).", "r²SCAN+rVV10 single point of a slab in our DFT code, 2 runs (36 to 198 atoms): 35 to 146 s each on 16 vCPUs (Intel Xeon)."]}